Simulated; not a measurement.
{"property": "cleavage", "host": "BN", "host_structure": "zinc-blende", "plane": "(1 1 1)", "series": ["The cleavage of zinc-blende BN", "The cleavage of zinc-blende crystals on (1 1 1)"], "definition": "The work of separation is the energy to part the crystal at a cut, per unit area, and so is the sum of the two new faces' energies. The rigid one moves the two sides apart with no atom relaxed, and the traction is its slope with the opening. The cut is the one with the lowest relaxed work that was found in the plane's own cell, and the lowest work also counts any wider cell that was searched. Griffith's toughness is the stress intensity at which a sharp mode-I crack on this plane releases the lowest work, by anisotropic elasticity in plane strain. It is given as a range over the directions of the crack's front. It leaves out lattice trapping and plastic flow, so a ductile metal's real toughness is far higher. The z axis is the plane's normal, so a slab's upper face is (1 1 1).", "method": "r²SCAN in VASP 6.6.1 (a patched build), on 18 atoms that are 18.8 Å thick, in a cell of 2.55 × 2.55 Å at 60°, with about 12.5 Å of vacuum once they're apart. The learned potential PET-MAD ranked 3 cuts of the plane's own cell, and searched the lowest for other forms, in 62 relaxations from shakes and bursts of heat. It searched 1 doubled cell and the 2×2 one likewise, for reconstructions and stepped cuts, in 3552 more. r²SCAN then relaxed the starts that are listed, and every value and structure here is DFT's. No atom was added or removed, and a reconstruction of a longer period would be missed. Forms in which N or O pairs as in a molecule were left out, where there was any other. Proposed forms in which a layer peels off were left out, since in a metastable crystal they begin another phase. So were clean faces on which the search's heat or hard shakes had put an atom on another element's site, or sunk one metal below another, which takes diffusion. The slab's middle, with 6 of its atoms, was held as in the crystal. The rest was relaxed on 75 k-points, and the energy is on 225 k-points, with Gaussian smearing of 0.1 eV and, where its faces differ, a dipole correction. A relaxation had that only if the slab has a gap and its two vacuum levels differ by over 1 eV. The closed cell has the same points in the plane, and its cut was opened by lengthening its third vector, with fewer points along that as it opens. All values are from plane waves to 600 eV and the PAW datasets B_GW and N_GW_new. Stresses were corrected for the basis's Pulay stress. Moments, parallel on each face, were tried on the atoms that lose bonds, in the rigid cut and in any low slab with a gap under 0.6 eV. A magnetic state is given if it's over 4 meV lower, so where moments are just setting in, a traction can be too high by a few per cent of the peak. PBEsol and r²SCAN+rVV10 repeated the key energies, and the traction at r²SCAN's peak, as single points on its structures, strained to their own lattices, but for r²SCAN+rVV10, which is on r²SCAN's. HSE06 repeated the relaxed work on the unstrained structures and 36 k-points, with r²SCAN's change to the finer mesh added. The other functionals had the starting moments of r²SCAN's magnetic states, and tried no others. Bader's charges are from critic2. Neighbours are listed out to 1.91 Å, or to 1.22 times the nearest one's distance if that is more, and gaps are those on the k-mesh. There is no spin–orbit coupling, zero-point motion or temperature.", "known_errors": "On the cases calculated so far, the main method missed its check against published measurements, most of them taken from abstracts or at second hand: Griffith's toughness was off by 31% (0.18 MPa√m) at the median of 37 measured planes of brittle crystals, and too low in 25, and the order was right in 92% of the pairs whose measurements differ by over 30%. The plane of lowest toughness was one that is seen to cleave most readily in 36 of 47 crystals. In a sample of planes, a finer k-mesh or a thicker slab moved the work by under 1%, but by 3% where a face reconstructs deeply. Single points in a second code, our DFT code, on the same structures gave most works within 2%, and all within about 4%. With dispersion a slab still attracts its images: twice the vacuum raised such functionals' works by up to 0.013 J/m², which is 3% of a layered crystal's. A harder search of the wider cells was then added wherever a wider form competes, except in metallic elements, but such a plane may have a still lower one. The traction is that of the cut of the lowest rigid work, and on the learned potential another cut's peak is over 10% lower in 4% of planes.", "doubts": ["Some of these results are doubtful; see the notes after them."], "rigid_work_of_separation_J_per_m2": {"r2SCAN": 13.17, "PBEsol": 13.53, "r2SCAN+rVV10": 13.77}, "agreement_on_the_lowest_work": "The methods span 0.73 J/m², or 8% of their mean size.", "peak_traction_GPa": {"r2SCAN": 100.2, "PBEsol": 98.4, "r2SCAN+rVV10": 101.4}, "agreement_on_the_traction": "The methods span 3 GPa, or 3% of their mean size.", "opening_at_the_peak_r2SCAN_ang": 0.5, "Griffith_toughness_r2SCAN_MPa_sqrt_m": [2.8, 2.8], "stiffness_along_the_normal_r2SCAN_GPa": 1007, "cut": {"bonds_broken_in_the_cell": "1 B–N of 1.56 Å", "outermost_atoms": "1 B on the upper face and 1 N on the lower", "gap_between_its_atomic_planes_ang": 1.56, "bonds_broken_per_nm2": 17.7, "rigid_work_per_broken_bond_r2SCAN_eV": 4.64}, "perfect_crystal_r2SCAN": {"space_group": "F-43m (216)", "conventional_cell_to_which_the_indices_refer": {"a_ang": 3.61}, "gap_eV": 4.98, "atoms": [{"element": "N", "neighbours_ang": "4 B at 1.563", "bader_charge_e": -2.25}, {"element": "B", "neighbours_ang": "4 N at 1.563", "bader_charge_e": 2.25}]}, "rigid_opening_r2SCAN": {"columns": ["opening_ang", "energy_J_per_m2", "traction_GPa", "gap_eV", "largest_moment_muB"], "rows": ["0 | 0.0 | 0.01 | 5.05 | –", "0.15 | 0.539 | 63.7 | 4.79 | –", "0.3 | 1.729 | 91.0 | 4.22 | –", "0.45 | 3.174 | 99.7 | 3.57 | –", "0.5 | 3.674 | 100.2 | 3.34 | –", "0.6 | 4.67 | 98.8 | 2.9 | –", "0.8 | 6.57 | 90.5 | 2.07 | –", "1.05 | 8.656 | 76.1 | 1.23 | –", "1.4 | 10.563 | 40.0 | 0.77 | 0.38", "1.9 | 11.97 | 19.4 | 0.67 | 0.46", "2.6 | 12.854 | 7.05 | 0.0 | 0.48", "3.6 | 13.136 | 0.74 | 0.0 | 0.5", "apart | 13.168 | – | 0.0 | 0.51"]}, "starts_on_the_coarser_mesh_r2SCAN": [{"start": "the rigid cut", "work_J_per_m2": 12.94}, {"start": "a trial of moments", "ended": "as the one given"}, {"start": "a shake of the best"}, {"start": "the potential's lowest", "cells": 4, "cut": "another, which is stepped", "ended": "as the one given"}, {"start": "the potential's lowest", "cells": 4, "cut": "another, which is stepped", "work_J_per_m2": 9.87}, {"start": "the potential's lowest", "cells": 2, "work_J_per_m2": 10.91}, {"start": "a trial of moments", "cells": 2, "work_J_per_m2": 10.26}, {"start": "a trial of moments on every atom", "cells": 2, "work_J_per_m2": 10.34}, {"start": "a shake of the best", "cells": 4, "cut": "another, which is stepped"}], "relaxed_slab_r2SCAN": {"slab_gap_eV": 0.0, "work_function_eV": {"upper_face": 3.69, "lower_face": 5.61}, "moment_muB_per_cell": 1.41, "outermost_atoms_of_the_upper_face": [{"element": "B", "depth_ang": 0.0, "moved_outwards_ang": -0.09, "moved_sideways_ang": 0.0, "neighbours_ang": "3 N at 1.517", "bader_charge_e": 1.81, "moment_muB": 0.37}, {"element": "N", "depth_ang": 0.36, "moved_outwards_ang": 0.07, "moved_sideways_ang": 0.0, "neighbours_ang": "3 B at 1.517, 1 B at 1.630", "bader_charge_e": -2.31, "moment_muB": -0.03}, {"element": "B", "depth_ang": 1.99, "moved_outwards_ang": 0.0, "moved_sideways_ang": 0.0, "neighbours_ang": "3 N at 1.556, 1 N at 1.630", "bader_charge_e": 2.23, "moment_muB": 0.03}, {"element": "N", "depth_ang": 2.49, "moved_outwards_ang": 0.03, "moved_sideways_ang": 0.0, "neighbours_ang": "3 B at 1.556, 1 B at 1.588", "bader_charge_e": -2.26, "moment_muB": 0.01}], "outermost_atoms_of_the_lower_face": [{"element": "N", "depth_ang": 0.0, "moved_outwards_ang": 0.88, "moved_sideways_ang": 0.0, "neighbours_ang": "3 B at 1.474", "bader_charge_e": -2.24, "moment_muB": 0.02}, {"element": "B", "depth_ang": 0.01, "moved_outwards_ang": 1.38, "moved_sideways_ang": 0.0, "neighbours_ang": "3 N at 1.474", "bader_charge_e": 2.26, "moment_muB": 0.0}], "structure": {"cell_ang": [[2.553, 0.0, 0.0], [1.276, 2.211, 0.0], [0.0, 0.0, 29.7]], "atoms_ang": ["N 0.000 0.000 5.373", "B 1.276 0.737 5.386", "N 1.276 0.737 8.378", "B 2.553 1.474 8.660", "N 2.553 1.474 10.438", "B 3.829 2.211 10.898", "N 3.829 2.211 12.503", "B 5.105 2.948 13.024", "N 5.105 2.948 14.587", "B 6.382 3.684 15.108", "N 6.382 3.684 16.671", "B 7.658 4.421 17.192", "N 7.658 4.421 18.773", "B 8.934 5.158 19.278", "N 8.934 5.158 20.866", "B 10.211 5.895 21.365", "N 10.211 5.895 22.995", "B 11.487 6.632 23.352"]}}, "slab_in_the_wider_cell_r2SCAN": {"cell": "5.11 × 5.11 Å at 60°", "sort": "a stepped cut, which shares the atoms otherwise between the sides", "slab_gap_eV": 1.16, "ionisation_energy_of_the_highest_filled_level_which_may_be_a_surface_state_eV": {"upper_face": 3.77, "lower_face": 2.11}, "outermost_atoms_of_the_upper_face": [{"element": "B", "depth_ang": 0.0, "neighbours_ang": "2 N at 1.426, 1 N at 1.552", "bader_charge_e": 2.26}, {"element": "N", "depth_ang": 0.17, "neighbours_ang": "2 B at 1.426, 1 B at 1.580", "bader_charge_e": -2.23}, {"element": "N", "depth_ang": 0.18, "neighbours_ang": "3 B at 1.552, 1 B at 1.654", "bader_charge_e": -2.25}, {"element": "B", "depth_ang": 1.75, "neighbours_ang": "2 N at 1.562, 1 N at 1.580, 1 N at 1.595", "bader_charge_e": 2.23}, {"element": "B", "depth_ang": 1.83, "neighbours_ang": "3 N at 1.545, 1 N at 1.654", "bader_charge_e": 2.23}], "outermost_atoms_of_the_lower_face": [{"element": "N", "depth_ang": 0.0, "neighbours_ang": "2 B at 1.453, 1 B at 1.485", "bader_charge_e": -2.27}, {"element": "B", "depth_ang": 0.08, "neighbours_ang": "2 N at 1.453, 1 N at 1.528", "bader_charge_e": 2.27}, {"element": "B", "depth_ang": 0.14, "neighbours_ang": "3 N at 1.485", "bader_charge_e": 2.27}, {"element": "N", "depth_ang": 0.27, "neighbours_ang": "3 B at 1.528, 1 B at 1.719", "bader_charge_e": -2.3}, {"element": "B", "depth_ang": 1.99, "neighbours_ang": "3 N at 1.566, 1 N at 1.719", "bader_charge_e": 2.22}], "structure": {"cell_ang": [[5.105, 0.0, 0.0], [2.553, 4.421, 0.0], [0.0, 0.0, 31.3]], "atoms_ang": ["N 1.273 0.734 7.148", "N 2.553 2.951 7.148", "N 3.833 0.734 7.148", "N 5.105 2.947 7.416", "B 3.866 -0.716 7.223", "B 3.792 3.705 7.223", "B 5.105 1.431 7.223", "B 5.105 2.947 9.134", "N 2.553 1.473 9.945", "N 3.903 3.641 9.858", "N 5.105 1.558 9.858", "N 6.308 3.641 9.858", "B 2.553 1.473 7.286", "B 5.105 4.493 10.467", "B 6.444 2.174 10.467", "B 7.658 4.421 10.206", "N 3.829 2.210 12.006", "N 5.105 4.420 12.006", "N 6.382 2.210 12.006", "N 7.658 4.421 11.909", "B 3.767 2.174 10.467", "B 6.387 5.155 12.498", "B 7.658 2.952 12.498", "B 8.930 5.155 12.498", "N 5.105 2.947 14.066", "N 6.382 5.157 14.066", "N 7.658 2.947 14.066", "N 8.934 5.157 14.066", "B 5.105 2.947 12.515", "B 7.658 5.894 14.587", "B 8.934 3.684 14.587", "B 10.211 5.894 14.587", "N 6.382 3.684 16.150", "N 7.658 5.894 16.150", "N 8.934 3.684 16.150", "N 10.211 5.894 16.150", "B 6.382 3.684 14.587", "B 8.934 6.631 16.671", "B 10.211 4.421 16.671", "B 11.487 6.631 16.671", "N 7.658 4.421 18.233", "N 8.934 6.631 18.234", "N 10.211 4.421 18.234", "N 11.487 6.631 18.234", "B 7.658 4.421 16.671", "B 10.211 7.369 18.755", "B 11.488 5.157 18.755", "B 12.763 7.368 18.753", "N 8.933 5.157 20.317", "N 10.211 7.370 20.317", "N 11.488 5.157 20.317", "N 12.763 7.368 20.319", "B 8.934 5.157 18.755", "B 11.488 8.104 20.836", "B 12.763 5.895 20.836", "B 14.039 8.104 20.836", "N 10.211 5.894 22.383", "N 11.488 8.105 22.409", "N 12.763 5.895 22.409", "N 14.039 8.105 22.409", "B 10.211 5.894 20.845", "B 12.763 8.825 22.950", "B 14.025 6.640 22.950", "B 15.316 8.842 22.871", "N 11.445 6.607 24.528", "N 12.763 8.891 24.528", "N 14.082 6.607 24.528", "N 15.316 8.842 24.525", "B 11.502 6.640 22.950", "B 13.981 9.613 24.701", "B 15.316 7.300 24.701", "B 16.652 9.613 24.701"]}}, "notes_on_the_results": {"doubts": ["The narrow slab's relaxation reaches its held middle, whose bonds changed by up to 2.6% and whose forces reach 0.8 eV/Å. So a thicker slab may give a lower work.", "The narrow slab relaxed without the dipole correction, though its faces' levels differ by 1.9 eV. With it its ions would move a little, and those levels with them.", "The cut's two faces differ, and charge or a field can pass between them through so thin a slab. The work may then depend on its thickness. The rigid cut has no gap, as is usual for a polar cut, whose work may be much lower with a stepped cut in a larger cell than was searched."]}, "run_times": ["r²SCAN relaxation of the crystal, in VASP (2 atoms): 62 s on 16 vCPUs (AMD EPYC).", "a search of cuts and their faces on the learned potential PET-MAD, 2 runs (18 atoms): 153 to 186 s each on 16 vCPUs (AMD EPYC).", "r²SCAN relaxation of a slab, in VASP, 2 runs (18 atoms): 737 to 1,862 s each on 16 vCPUs (AMD EPYC).", "r²SCAN relaxation of a slab, from a shake, in VASP (18 atoms): 1,672 s on 16 vCPUs (AMD EPYC).", "r²SCAN single point of the closed cell, in VASP, 2 runs (18 atoms): 34 to 92 s each on 16 vCPUs (AMD EPYC).", "r²SCAN single point of a slab, in VASP, 3 runs (18 atoms): 99 to 933 s each on 16 vCPUs (AMD EPYC).", "r²SCAN single point of a partly opened cut, in VASP, 11 runs (18 atoms): 69 to 290 s each on 16 vCPUs (AMD EPYC).", "PBEsol relaxation of the crystal, in VASP (2 atoms): 21 s on 16 vCPUs (AMD EPYC).", "PBEsol single point of the closed cell, in VASP (18 atoms): 31 s on 16 vCPUs (AMD EPYC).", "PBEsol single point of a slab, in VASP, 2 runs (18 atoms): 284 to 319 s each on 16 vCPUs (AMD EPYC).", "PBEsol single point of a partly opened cut, in VASP (18 atoms): 48 s on 16 vCPUs (AMD EPYC).", "r²SCAN+rVV10 single point of the closed cell, in VASP (18 atoms): 73 s on 16 vCPUs (AMD EPYC).", "r²SCAN+rVV10 single point of a slab, in VASP, 2 runs (18 atoms): 375 to 426 s each on 16 vCPUs (AMD EPYC).", "r²SCAN+rVV10 single point of a partly opened cut, in VASP (18 atoms): 111 s on 16 vCPUs (AMD EPYC).", "HSE06 single point of the closed cell, in VASP (18 atoms): 242 s on 32 vCPUs (AMD EPYC).", "HSE06 single point of a slab, in VASP, 3 runs (18 to 72 atoms): 1,672 to 25,281 s each on 32 vCPUs (AMD EPYC, Intel Xeon).", "a search of faces in a wider cell on the learned potential PET-MAD, 8 runs (36 to 72 atoms): 1,186 to 12,722 s each on 16 vCPUs (AMD EPYC).", "r²SCAN relaxation of a slab, in VASP, 9 runs (36 to 72 atoms): 354 to 3,701 s each on 32 vCPUs (AMD EPYC).", "r²SCAN trial of moments, in VASP (72 atoms): 1,089 s on 32 vCPUs (AMD EPYC).", "r²SCAN relaxation of a slab, from a shake, in VASP (72 atoms): 6,075 s on 32 vCPUs (AMD EPYC).", "r²SCAN single point of a slab, in VASP, 5 runs (72 atoms): 220 to 1,800 s each on 32 vCPUs (AMD EPYC, Intel Xeon).", "PBEsol single point of a slab, in VASP, 3 runs (72 atoms): 430 to 1,631 s each on 32 vCPUs (AMD EPYC, Intel Xeon).", "r²SCAN+rVV10 single point of a slab, in VASP, 2 runs (72 atoms): 1,038 to 1,507 s each on 32 vCPUs (AMD EPYC).", "r²SCAN phonons and stiffness of the unstrained crystal, in VASP (32 atoms): 944 s on 32 vCPUs (Intel Xeon)."]}